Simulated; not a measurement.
{"material": "Cm ScAl₃N₄(010) [wurtzite (11-20)] on I-42d CuGaS₂(101)", "family": "junctions of semiconductors and insulators", "design": {"substrate": "CuGaS2", "film": "ScAl3N4", "fit": 1}, "method": "One abrupt interface between two stoichiometric slabs in vacuum, at 0 K, with the film strained to the substrate. Indices are on the axes of each space group's standard setting. Each crystal was relaxed beforehand in r²SCAN+rVV10 in VASP. The learned potential PET-MAD ranked its faces and endings, and with D3 chose the arrangement, and but for magnetic metals and some other magnets set the film's thinning and inner displacements and each slab's far face, which DFT holds as they are. r²SCAN+rVV10 in our DFT code (PAW, 480 eV, dipole correction) relaxed up to 6 Å on each side of the interface, and the same atoms of each slab alone, for up to three pairs of endings. The values are those of the pair with the highest work of separation less the cost of its two cuts, which is the potential's less what the bare slabs gain in DFT. Band edges are those of the unstrained bulk crystals in HSE06, plus any spin–orbit shift from r²SCAN in VASP, lined up by the atoms' potentials in each slab's middle, and followed to the interface along any field there.", "check_against_measurements": {"summary": "The valence offsets were compared with published measurements on 103 pairs, whatever face was measured, and the conduction offsets on 40, many of them derived from measured gaps. They were 0.91 and 0.93 eV off (root mean square). Half of the valence offsets were within 0.38 eV, but 19 missed by over 1 eV, and the worst by 3.9 eV. Sorted afterwards, those with a face that is said to be made neutral by a partly filled plane, or with a warning of a field, did no better than predicting no change, and those with a gap of over 6 eV were about 1.2 eV off. The work and the dipole are unchecked. About a fifth of the library was added after this comparison: most of its magnets, ordered alloys and semimetals, every crystal of over 24 atoms, and those with Pr, Nd or a noble gas.", "properties": {"valence offset": {"bar": "missed, with a mean error in a change of 0.92 eV, against a bar of 0.35 and 1.76 for predicting no change", "least_change_taken_as_resolved": "0.95 eV"}, "conduction offset": {"bar": "missed, with a mean error in a change of 0.70 eV, against a bar of 0.35 and 1.42 for predicting no change", "least_change_taken_as_resolved": "0.95 eV"}}}, "known_limit": "Our DFT code often warns that a k-mesh, which is shifted off Γ, lacks the crystal's symmetry. For 107 bulk crystals with that warning, the HSE06 gaps were within 0.1 eV of VASP's. Its effect on the slabs is untested.", "warnings": ["ScAl₃N₄ is a small ordered cell, which stands for a crystal whose mixed atoms are usually disordered. Its gap and band edges may differ from a random one's by a few tenths of an eV.", "Nothing tests how far the two crystals would react in time, or whether this interface could be grown. Other faces, endings or oxygen contents can give very different values."], "substrate": {"formula": "CuGaS2", "space_group": "I-42d", "lattice_lengths_A": [5.306, 5.306, 10.462], "face": "(101)", "cells_in_the_ending": 1, "outer_planes_before_relaxing": "S, Ga at 0.6 Å, S at 1.2 Å, Ga at 1.8 Å", "on_the_relaxed_bare_face": "each element's outermost atom lies at a depth of 0.0 Å for S, 1.1 Å for Ga and 2.9 Å for Cu", "hse06_gap_eV": 2.18, "r2scan_rvv10_gap_without_spin_orbit_coupling_eV": 1.28, "spin_orbit_coupling_included": true, "bare_ionisation_energy_eV": 6.1, "bare_electron_affinity_eV": 3.92}, "film": {"formula": "ScAl3N4", "space_group": "Cm", "lattice_lengths_A": [11.554, 3.202, 5.592], "face": "(010)", "cells_in_the_ending": 1, "outer_planes_before_relaxing": "ScAl₃N₄, ScAl₃N₄ at 1.6 Å", "on_the_relaxed_bare_face": "each element's outermost atom lies at a depth of 0.0 Å for Sc, 0.1 Å for N and 0.5 Å for Al", "note": "The lattice lengths are the unstrained crystal's, and the bare levels the strained film's.", "hse06_gap_eV": 5.04, "r2scan_rvv10_gap_without_spin_orbit_coupling_eV": 4.23, "spin_orbit_coupling_included": false, "bare_ionisation_energy_eV": 6.15, "bare_electron_affinity_eV": 1.11}, "fit": "2 cells of ScAl₃N₄(010) on 4 of CuGaS₂(101), with [101] along [010], in 124.5 Å² and 352 atoms; the film is strained by +4.9% and +4.9% in the plane and −2.6% along its normal", "values": {"valence_offset_eV": -1.48, "conduction_offset_eV": 1.38, "work_of_separation_J_per_m2": 1.08, "shortest_distance_across_A": 1.9, "interface_dipole_eV": -1.43, "alignment": "straddling (type I), with the lower conduction edge in CuGaS₂ and the higher valence edge in CuGaS₂"}, "standard_errors": {"work_of_separation_J_per_m2": 0.01, "valence_offset_eV": 0.07, "conduction_offset_eV": 0.07, "interface_dipole_eV": 0.16, "shortest_distance_across_A": 0.01}, "definitions": {"valence_offset_eV": "The film's valence edge less the substrate's.", "conduction_offset_eV": "The film's conduction edge less the substrate's.", "work_of_separation_J_per_m2": "The energy to part the interface into two relaxed slabs, with the film still strained.", "shortest_distance_across_A": "The shortest distance between an atom of the substrate and one of the film.", "interface_dipole_eV": "How far joining raises the film's levels against the substrate's, from where a common vacuum level puts them.", "standard_errors": "Rough allowances for tied endings, a field in a slab, charge in r²SCAN's bands or a semimetal's gap on the k-mesh. They aren't statistical, and leave out the method's own error."}, "search": ["the learned potential PET-MAD, with D3's dispersion, relaxed 64 placings of 2 pairs of endings, and has a work of separation of 1.10 J/m² for this one", "CuGaS₂ ends, before relaxing and in one cell of its face, in S, Ga at 0.6 Å, S at 1.2 Å, Ga at 1.8 Å", "ScAl₃N₄ ends, before relaxing and in one cell of its face, in ScAl₃N₄, ScAl₃N₄ at 1.6 Å", "ScAl₃N₄'s indices are on its ordered cell's axes, and its (010) is the (11-20) face of its parent wurtzite"], "other_endings": ["in the same DFT with CuGaS₂ ending in Cu, S at 0.6 Å, Cu at 1.2 Å, S at 1.8 Å, which ranks 0.01 J/m² behind: valence offset −1.34 eV, conduction offset +1.51 eV, dipole −1.11 eV and work of separation 1.07 J/m², with a bare ionisation energy of 5.91 eV for CuGaS₂ and N–Cu nearest across (its joined cell's furthest atom, of Cu, moved 1.61 Å; less sure, for a rearranged joined cell)", "another pair of endings ties with the first, in this ranking or in the potential's alone, so its values could have come first"], "bonding": "shortest distance across 1.90 Å (N–Ga, the film's atom first); contacts within 1.17 times their covalent radii and 0.7 Å of both atoms' shortest: N–Ga 3.2 per nm² at 1.90–2.01 Å, Al–S 3.2 per nm² at 2.34–2.53 Å, Sc–S 3.2 per nm² at 2.56–3.20 Å, Al–Ga 1.6 per nm² at 2.61–2.70 Å", "structure": {"cell_A": [[-10.611, 0.0, 0.0], [0.0, -11.731, 0.0], [0.0, 0.0, 56.0]], "symbols": "Cu S Cu S Ga S Ga S Cu S Cu S Ga S Ga S Cu S Cu S Ga S Ga S Cu S Cu S Ga S Ga S Cu S Cu S Ga S Ga S Cu S Cu S Ga S Ga S Cu S Cu S Ga S Ga S Cu S Cu S Ga S Ga S Cu S Cu S Ga S Ga S Cu S Cu S Ga S Ga S Cu S Cu S Ga S Ga S Cu S Cu S Ga S Ga S Cu S Cu S Ga S Ga S Cu S Cu S Ga S Ga S Cu S Cu S Ga S Ga S Cu S Cu S Ga S Ga S Cu S Cu S Ga S Ga S Cu S Cu S Ga S Ga S Cu S Cu S Ga S Ga S Cu S Cu S Ga S Ga S Sc Al Al Al N N N N Sc Al Al Al N N N N Sc Al Al Al N N N N Sc Al Al Al N N N N Sc Al Al Al N N N N Sc Al Al Al N N N N Sc Al Al Al N N N N Sc Al Al Al N N N N Sc Al Al Al N N N N Sc Al Al Al N N N N Sc Al Al Al N N N N Sc Al Al Al N N N N Sc Al Al Al N N N N Sc Al Al Al N N N N Sc Al Al Al N N N N Sc Al Al Al N N N N Sc Al Al Al N N N N Sc Al Al Al N N N N Sc Al Al Al N N N N Sc Al Al Al N N N N Sc Al Al Al N N N N Sc Al Al Al N N N N Sc Al Al Al N N N N Sc Al Al Al N N N N", "substrate_atoms": 160, "positions_from_the_learned_potential_A": [[-5.38, -11.46, 7.83], [-4.3, -4.3, 7.28], [-2.96, -3.01, 8.49], [-3.88, -0.92, 8.79], [-5.22, -4.91, 9.24], [-6.6, -3.18, 9.94], [-5.31, -1.38, 10.53], [-3.99, -5.49, 11.12], [-2.65, -3.73, 11.69], [-3.98, -1.97, 12.29], [-2.65, -0.2, 12.89], [-6.63, -4.3, 13.47], [-5.31, -2.53, 14.07], [-1.33, -0.77, 14.66], [-2.65, -4.87, 15.25], [-3.98, -3.1, 15.84], [-2.65, -1.33, 16.43], [-6.63, -5.43, 17.03], [-5.31, -3.67, 17.62], [-1.33, -1.9, 18.21], [-5.31, -0.13, 18.8], [-3.98, -4.23, 19.39], [-2.65, -2.47, 19.98], [-3.98, -0.7, 20.58], [-5.31, -4.8, 21.17], [-6.63, -3.03, 21.76], [-5.31, -1.27, 22.35], [-3.98, -5.37, 22.94], [-2.65, -3.6, 23.53], [-3.98, -1.83, 24.12], [-2.68, -0.04, 24.66], [-6.69, -4.22, 25.36], [-5.43, -2.4, 25.8], [-1.37, -0.63, 26.41], [-2.6, -4.77, 27.16], [-4.05, -2.99, 27.53], [-2.92, -1.1, 28.0], [-6.34, -5.26, 29.09], [-5.32, -3.17, 29.38], [-1.78, -1.56, 29.86], [-2.73, -5.6, 7.83], [-1.65, -10.17, 7.28], [-0.3, -8.88, 8.49], [-1.23, -6.78, 8.79], [-2.57, -10.77, 9.24], [-3.94, -9.05, 9.94], [-2.66, -7.24, 10.53], [-1.33, -11.35, 11.12], [-10.61, -9.59, 11.69], [-1.32, -7.83, 12.29], [0.0, -6.07, 12.89], [-3.98, -10.17, 13.47], [-2.65, -8.4, 14.07], [-9.29, -6.63, 14.66], [0.0, -10.73, 15.25], [-1.33, -8.96, 15.84], [0.0, -7.2, 16.43], [-3.98, -11.3, 17.03], [-2.65, -9.53, 17.62], [-9.28, -7.77, 18.21], [-2.65, -6.0, 18.8], [-1.33, -10.1, 19.39], [0.0, -8.33, 19.98], [-1.33, -6.56, 20.58], [-2.65, -10.66, 21.17], [-3.98, -8.9, 21.76], [-2.65, -7.13, 22.35], [-1.33, -11.23, 22.94], [0.0, -9.46, 23.53], [-1.33, -7.7, 24.12], [-10.57, -5.96, 24.75], [-3.93, -9.97, 25.27], [-2.53, -8.27, 26.01], [-9.22, -6.52, 26.53], [-0.02, -10.6, 26.88], [-1.25, -8.96, 27.78], [-10.54, -7.11, 28.33], [-4.31, -11.23, 28.73], [-2.83, -9.73, 29.46], [-8.78, -7.46, 29.79], [-0.07, -11.46, 7.83], [-9.6, -4.3, 7.28], [-8.26, -3.01, 8.49], [-9.19, -0.92, 8.79], [-10.53, -4.91, 9.24], [-1.29, -3.18, 9.94], [-0.01, -1.38, 10.53], [-9.29, -5.49, 11.12], [-7.96, -3.73, 11.69], [-9.28, -1.97, 12.29], [-7.96, -0.2, 12.89], [-1.33, -4.3, 13.47], [0.0, -2.53, 14.07], [-6.63, -0.77, 14.66], [-7.96, -4.87, 15.25], [-9.28, -3.1, 15.84], [-7.96, -1.33, 16.43], [-1.32, -5.43, 17.03], [0.0, -3.67, 17.62], [-6.63, -1.9, 18.21], [0.0, -0.13, 18.8], [-9.29, -4.23, 19.39], [-7.96, -2.47, 19.98], [-9.28, -0.7, 20.58], [0.0, -4.8, 21.17], [-1.32, -3.03, 21.76], [-0.0, -1.27, 22.35], [-9.28, -5.37, 22.94], [-7.96, -3.6, 23.53], [-9.29, -1.83, 24.12], [-8.0, -0.04, 24.66], [-1.34, -4.2, 25.31], [-0.05, -2.41, 25.86], [-6.69, -0.6, 26.42], [-7.88, -4.78, 27.32], [-9.32, -2.95, 27.64], [-8.13, -1.09, 28.11], [-1.04, -5.12, 28.82], [-0.04, -2.94, 29.47], [-7.0, -1.68, 29.93], [-8.03, -5.6, 7.83], [-6.95, -10.17, 7.28], [-5.61, -8.88, 8.49], [-6.54, -6.78, 8.79], [-7.87, -10.77, 9.24], [-9.25, -9.05, 9.94], [-7.97, -7.24, 10.53], [-6.64, -11.35, 11.12], [-5.3, -9.59, 11.69], [-6.63, -7.83, 12.29], [-5.31, -6.07, 12.89], [-9.28, -10.17, 13.47], [-7.96, -8.4, 14.07], [-3.98, -6.63, 14.66], [-5.31, -10.73, 15.25], [-6.63, -8.96, 15.84], [-5.31, -7.2, 16.43], [-9.28, -11.3, 17.03], [-7.96, -9.53, 17.62], [-3.98, -7.77, 18.21], [-7.96, -6.0, 18.8], [-6.63, -10.1, 19.39], [-5.31, -8.33, 19.98], [-6.63, -6.56, 20.58], [-7.96, -10.66, 21.17], [-9.28, -8.9, 21.76], [-7.96, -7.13, 22.35], [-6.63, -11.23, 22.94], [-5.31, -9.46, 23.53], [-6.63, -7.7, 24.12], [-5.28, -5.95, 24.75], [-9.22, -9.96, 25.27], [-7.81, -8.26, 26.02], [-3.93, -6.53, 26.51], [-5.38, -10.54, 26.86], [-6.52, -8.84, 27.81], [-5.1, -7.08, 28.45], [-9.48, -11.13, 28.78], [-7.92, -9.64, 29.51], [-3.21, -7.44, 29.68], [-5.8, -1.75, 48.72], [-3.32, -0.0, 48.15], [-0.63, -1.47, 48.25], [-8.57, -0.05, 48.21], [-5.11, -11.62, 48.39], [-2.45, -1.6, 48.33], [-10.34, -11.67, 48.58], [-7.74, -1.65, 48.32], [-0.48, -4.62, 47.13], [-8.49, -2.7, 46.98], [-5.81, -4.68, 47.02], [-3.18, -2.75, 46.99], [-10.45, -2.6, 46.99], [-7.87, -4.63, 46.98], [-5.1, -2.89, 47.12], [-2.62, -4.62, 46.95], [-5.83, -1.72, 45.51], [-3.26, -11.47, 45.36], [-0.53, -1.67, 45.4], [-8.5, -11.52, 45.37], [-5.21, -11.41, 45.4], [-2.59, -1.68, 45.4], [-10.43, -11.61, 45.47], [-7.96, -1.7, 45.38], [-0.54, -4.62, 43.87], [-8.57, -2.65, 43.87], [-5.85, -4.6, 43.87], [-3.2, -2.7, 43.87], [-10.52, -2.59, 43.87], [-7.9, -4.6, 43.87], [-5.13, -2.82, 43.87], [-2.67, -4.62, 43.87], [-5.84, -1.69, 42.31], [-3.27, -11.45, 42.31], [-0.54, -1.67, 42.31], [-8.51, -11.49, 42.31], [-5.22, -11.39, 42.31], [-2.59, -1.67, 42.31], [-10.44, -11.62, 42.31], [-7.98, -1.68, 42.31], [-0.54, -4.62, 40.75], [-8.57, -2.65, 40.75], [-5.85, -4.6, 40.75], [-3.2, -2.7, 40.75], [-10.52, -2.59, 40.75], [-7.9, -4.6, 40.75], [-5.13, -2.82, 40.75], [-2.67, -4.62, 40.75], [-5.84, -1.69, 39.19], [-3.27, -11.45, 39.19], [-0.54, -1.67, 39.19], [-8.51, -11.49, 39.19], [-5.22, -11.39, 39.19], [-2.59, -1.67, 39.19], [-10.44, -11.62, 39.19], [-7.98, -1.68, 39.19], [-0.54, -4.62, 37.63], [-8.57, -2.65, 37.63], [-5.85, -4.6, 37.63], [-3.2, -2.7, 37.63], [-10.52, -2.59, 37.63], [-7.9, -4.6, 37.63], [-5.13, -2.82, 37.63], [-2.67, -4.62, 37.63], [-5.83, -1.71, 36.01], [-3.23, -11.47, 36.05], [-0.52, -1.67, 36.03], [-8.52, -11.51, 36.06], [-5.2, -11.42, 36.07], [-2.58, -1.67, 36.06], [-10.45, -11.6, 35.98], [-7.97, -1.68, 36.08], [-0.56, -4.66, 34.42], [-8.53, -2.69, 34.56], [-5.83, -4.61, 34.54], [-3.17, -2.71, 34.54], [-10.48, -2.64, 34.46], [-7.86, -4.61, 34.62], [-5.11, -2.81, 34.36], [-2.67, -4.61, 34.65], [-5.75, -1.76, 32.69], [-3.19, -11.46, 32.86], [-0.46, -1.8, 32.85], [-8.49, -11.58, 32.9], [-5.16, -11.46, 32.9], [-2.52, -1.66, 32.93], [-10.37, -0.07, 32.7], [-7.88, -1.68, 32.99], [-0.45, -4.99, 31.31], [-8.39, -2.9, 31.63], [-5.86, -4.67, 31.63], [-2.99, -2.94, 31.6], [-10.23, -2.96, 31.35], [-7.66, -4.54, 31.79], [-4.81, -3.15, 31.2], [-2.25, -4.55, 31.9], [-5.8, -7.61, 48.72], [-3.32, -5.87, 48.15], [-0.63, -7.34, 48.25], [-8.57, -5.92, 48.21], [-5.11, -5.76, 48.39], [-2.45, -7.46, 48.33], [-10.34, -5.81, 48.58], [-7.74, -7.52, 48.32], [-0.48, -10.48, 47.13], [-8.49, -8.56, 46.98], [-5.81, -10.54, 47.02], [-3.18, -8.61, 46.99], [-10.45, -8.46, 46.99], [-7.87, -10.49, 46.98], [-5.1, -8.75, 47.12], [-2.62, -10.49, 46.95], [-5.83, -7.59, 45.51], [-3.26, -5.6, 45.36], [-0.53, -7.53, 45.4], [-8.5, -5.65, 45.37], [-5.21, -5.54, 45.4], [-2.59, -7.55, 45.4], [-10.43, -5.74, 45.47], [-7.96, -7.57, 45.38], [-0.54, -10.49, 43.87], [-8.57, -8.52, 43.87], [-5.85, -10.47, 43.87], [-3.2, -8.56, 43.87], [-10.52, -8.45, 43.87], [-7.9, -10.46, 43.87], [-5.13, -8.69, 43.87], [-2.67, -10.48, 43.87], [-5.84, -7.56, 42.31], [-3.27, -5.58, 42.31], [-0.54, -7.53, 42.31], [-8.51, -5.63, 42.31], [-5.22, -5.52, 42.31], [-2.59, -7.53, 42.31], [-10.44, -5.75, 42.31], [-7.98, -7.55, 42.31], [-0.54, -10.49, 40.75], [-8.57, -8.52, 40.75], [-5.85, -10.47, 40.75], [-3.2, -8.56, 40.75], [-10.52, -8.45, 40.75], [-7.9, -10.46, 40.75], [-5.13, -8.69, 40.75], [-2.67, -10.48, 40.75], [-5.84, -7.56, 39.19], [-3.27, -5.58, 39.19], [-0.54, -7.53, 39.19], [-8.51, -5.63, 39.19], [-5.22, -5.52, 39.19], [-2.59, -7.53, 39.19], [-10.44, -5.75, 39.19], [-7.98, -7.55, 39.19], [-0.54, -10.49, 37.63], [-8.57, -8.52, 37.63], [-5.85, -10.47, 37.63], [-3.2, -8.56, 37.63], [-10.52, -8.45, 37.63], [-7.9, -10.46, 37.63], [-5.13, -8.69, 37.63], [-2.67, -10.48, 37.63], [-5.83, -7.56, 36.07], [-3.27, -5.59, 36.13], [-0.55, -7.51, 36.14], [-8.52, -5.63, 36.12], [-5.21, -5.53, 36.09], [-2.6, -7.53, 36.11], [-10.45, -5.73, 36.05], [-7.95, -7.54, 36.13], [-0.46, -10.49, 34.3], [-8.58, -8.52, 34.64], [-5.82, -10.5, 34.54], [-3.19, -8.6, 34.61], [-10.51, -8.49, 34.7], [-7.89, -10.5, 34.46], [-5.11, -8.73, 34.53], [-2.63, -10.5, 34.45], [-5.85, -7.57, 32.95], [-3.17, -5.61, 33.1], [-0.55, -7.65, 33.13], [-8.45, -5.66, 33.07], [-5.09, -5.6, 33.02], [-2.55, -7.52, 33.1], [-10.35, -5.93, 32.95], [-7.95, -7.54, 33.12], [-0.44, -10.65, 31.14], [-8.76, -8.58, 31.84], [-5.92, -10.28, 31.71], [-3.33, -8.54, 31.73], [-10.53, -8.96, 31.98], [-7.76, -10.22, 31.41], [-5.14, -8.71, 31.49], [-2.53, -10.25, 31.36]], "relaxed_positions_A": [[-5.38, -11.46, 7.83], [-4.3, -4.3, 7.28], [-2.96, -3.01, 8.49], [-3.88, -0.92, 8.79], [-5.22, -4.91, 9.24], [-6.6, -3.18, 9.94], [-5.31, -1.38, 10.53], [-3.99, -5.49, 11.12], [-2.65, -3.73, 11.69], [-3.98, -1.97, 12.29], [-2.65, -0.2, 12.89], [-6.63, -4.3, 13.47], [-5.31, -2.53, 14.07], [-1.33, -0.77, 14.66], [-2.65, -4.87, 15.25], [-3.98, -3.1, 15.84], [-2.65, -1.33, 16.43], [-6.63, -5.43, 17.03], [-5.31, -3.67, 17.62], [-1.33, -1.9, 18.21], [-5.31, -0.13, 18.8], [-3.98, -4.23, 19.39], [-2.65, -2.47, 19.98], [-3.98, -0.7, 20.58], [-5.31, -4.8, 21.17], [-6.63, -3.03, 21.76], [-5.31, -1.27, 22.35], [-3.98, -5.37, 22.94], [-2.65, -3.6, 23.53], [-3.98, -1.83, 24.12], [-2.68, -0.05, 24.66], [-6.69, -4.22, 25.36], [-5.41, -2.41, 25.82], [-1.37, -0.63, 26.41], [-2.6, -4.76, 27.16], [-4.03, -2.98, 27.54], [-2.91, -1.09, 28.01], [-6.35, -5.25, 29.07], [-5.32, -3.17, 29.38], [-1.76, -1.54, 29.88], [-2.73, -5.6, 7.83], [-1.65, -10.17, 7.28], [-0.3, -8.88, 8.49], [-1.23, -6.78, 8.79], [-2.57, -10.77, 9.24], [-3.94, -9.05, 9.94], [-2.66, -7.24, 10.53], [-1.33, -11.35, 11.12], [-10.61, -9.59, 11.69], [-1.32, -7.83, 12.29], [0.0, -6.07, 12.89], [-3.98, -10.17, 13.47], [-2.65, -8.4, 14.07], [-9.29, -6.63, 14.66], [0.0, -10.73, 15.25], [-1.33, -8.96, 15.84], [0.0, -7.2, 16.43], [-3.98, -11.3, 17.03], [-2.65, -9.53, 17.62], [-9.28, -7.77, 18.21], [-2.65, -6.0, 18.8], [-1.33, -10.1, 19.39], [0.0, -8.33, 19.98], [-1.33, -6.56, 20.58], [-2.65, -10.66, 21.17], [-3.98, -8.9, 21.76], [-2.65, -7.13, 22.35], [-1.33, -11.23, 22.94], [0.0, -9.46, 23.53], [-1.33, -7.7, 24.12], [-10.57, -5.95, 24.75], [-3.94, -9.99, 25.28], [-2.55, -8.27, 25.99], [-9.24, -6.52, 26.53], [-0.02, -10.61, 26.9], [-1.26, -8.96, 27.77], [-10.56, -7.11, 28.33], [-4.32, -11.24, 28.76], [-2.83, -9.73, 29.46], [-8.79, -7.46, 29.79], [-0.07, -11.46, 7.83], [-9.6, -4.3, 7.28], [-8.26, -3.01, 8.49], [-9.19, -0.92, 8.79], [-10.53, -4.91, 9.24], [-1.29, -3.18, 9.94], [-0.01, -1.38, 10.53], [-9.29, -5.49, 11.12], [-7.96, -3.73, 11.69], [-9.28, -1.97, 12.29], [-7.96, -0.2, 12.89], [-1.33, -4.3, 13.47], [0.0, -2.53, 14.07], [-6.63, -0.77, 14.66], [-7.96, -4.87, 15.25], [-9.28, -3.1, 15.84], [-7.96, -1.33, 16.43], [-1.32, -5.43, 17.03], [0.0, -3.67, 17.62], [-6.63, -1.9, 18.21], [0.0, -0.13, 18.8], [-9.29, -4.23, 19.39], [-7.96, -2.47, 19.98], [-9.28, -0.7, 20.58], [0.0, -4.8, 21.17], [-1.32, -3.03, 21.76], [0.0, -1.27, 22.35], [-9.28, -5.37, 22.94], [-7.96, -3.6, 23.53], [-9.29, -1.83, 24.12], [-7.99, -0.05, 24.66], [-1.34, -4.2, 25.31], [-0.04, -2.42, 25.86], [-6.68, -0.6, 26.42], [-7.89, -4.77, 27.3], [-9.32, -2.94, 27.64], [-8.13, -1.09, 28.1], [-1.05, -5.12, 28.82], [-0.03, -2.93, 29.48], [-6.99, -1.67, 29.94], [-8.03, -5.6, 7.83], [-6.95, -10.17, 7.28], [-5.61, -8.88, 8.49], [-6.54, -6.78, 8.79], [-7.87, -10.77, 9.24], [-9.25, -9.05, 9.94], [-7.97, -7.24, 10.53], [-6.64, -11.35, 11.12], [-5.3, -9.59, 11.69], [-6.63, -7.83, 12.29], [-5.31, -6.07, 12.89], [-9.28, -10.17, 13.47], [-7.96, -8.4, 14.07], [-3.98, -6.63, 14.66], [-5.31, -10.73, 15.25], [-6.63, -8.96, 15.84], [-5.31, -7.2, 16.43], [-9.28, -11.3, 17.03], [-7.96, -9.53, 17.62], [-3.98, -7.77, 18.21], [-7.96, -6.0, 18.8], [-6.63, -10.1, 19.39], [-5.31, -8.33, 19.98], [-6.63, -6.56, 20.58], [-7.96, -10.66, 21.17], [-9.28, -8.9, 21.76], [-7.96, -7.13, 22.35], [-6.63, -11.23, 22.94], [-5.31, -9.46, 23.53], [-6.63, -7.7, 24.12], [-5.28, -5.95, 24.75], [-9.23, -9.98, 25.28], [-7.84, -8.25, 26.0], [-3.93, -6.52, 26.51], [-5.38, -10.54, 26.89], [-6.53, -8.84, 27.8], [-5.11, -7.08, 28.44], [-9.49, -11.13, 28.79], [-7.92, -9.63, 29.5], [-3.22, -7.43, 29.68], [-5.8, -1.74, 48.73], [-3.33, 0.0, 48.17], [-0.64, -1.46, 48.26], [-8.58, -0.04, 48.22], [-5.12, -11.62, 48.4], [-2.45, -1.59, 48.34], [-10.34, -11.67, 48.6], [-7.75, -1.64, 48.34], [-0.49, -4.61, 47.14], [-8.5, -2.69, 46.99], [-5.82, -4.67, 47.04], [-3.19, -2.74, 47.0], [-10.46, -2.59, 47.0], [-7.87, -4.62, 47.0], [-5.11, -2.88, 47.13], [-2.63, -4.62, 46.97], [-5.84, -1.71, 45.52], [-3.27, -11.46, 45.38], [-0.53, -1.66, 45.41], [-8.5, -11.51, 45.39], [-5.22, -11.4, 45.41], [-2.59, -1.67, 45.41], [-10.44, -11.6, 45.48], [-7.97, -1.69, 45.4], [-0.54, -4.62, 43.88], [-8.58, -2.64, 43.88], [-5.86, -4.59, 43.88], [-3.21, -2.69, 43.88], [-10.53, -2.58, 43.88], [-7.9, -4.59, 43.88], [-5.14, -2.81, 43.88], [-2.68, -4.61, 43.88], [-5.85, -1.68, 42.32], [-3.27, -11.44, 42.32], [-0.55, -1.66, 42.32], [-8.51, -11.49, 42.32], [-5.22, -11.38, 42.32], [-2.6, -1.66, 42.32], [-10.44, -11.61, 42.32], [-7.98, -1.68, 42.32], [-0.54, -4.62, 40.76], [-8.58, -2.64, 40.76], [-5.86, -4.59, 40.76], [-3.21, -2.69, 40.76], [-10.53, -2.58, 40.76], [-7.9, -4.59, 40.76], [-5.14, -2.81, 40.76], [-2.68, -4.61, 40.76], [-5.85, -1.68, 39.2], [-3.27, -11.44, 39.2], [-0.55, -1.66, 39.2], [-8.51, -11.49, 39.2], [-5.22, -11.38, 39.2], [-2.6, -1.66, 39.2], [-10.44, -11.61, 39.2], [-7.98, -1.68, 39.2], [-0.54, -4.62, 37.64], [-8.58, -2.64, 37.64], [-5.86, -4.59, 37.64], [-3.21, -2.69, 37.64], [-10.53, -2.58, 37.64], [-7.9, -4.59, 37.64], [-5.14, -2.81, 37.64], [-2.68, -4.61, 37.65], [-5.82, -1.71, 36.01], [-3.23, -11.46, 36.06], [-0.53, -1.66, 36.04], [-8.53, -11.51, 36.07], [-5.2, -11.41, 36.08], [-2.59, -1.66, 36.07], [-10.46, -11.59, 35.99], [-7.96, -1.68, 36.09], [-0.56, -4.66, 34.41], [-8.53, -2.68, 34.56], [-5.84, -4.61, 34.54], [-3.17, -2.71, 34.54], [-10.49, -2.63, 34.47], [-7.87, -4.61, 34.63], [-5.12, -2.81, 34.37], [-2.67, -4.61, 34.67], [-5.75, -1.77, 32.69], [-3.18, -11.45, 32.87], [-0.46, -1.81, 32.85], [-8.49, -11.58, 32.9], [-5.16, -11.47, 32.91], [-2.52, -1.66, 32.94], [-10.38, -0.07, 32.72], [-7.87, -1.68, 33.0], [-0.45, -4.99, 31.31], [-8.39, -2.9, 31.64], [-5.85, -4.68, 31.63], [-2.98, -2.94, 31.6], [-10.23, -2.97, 31.36], [-7.64, -4.53, 31.81], [-4.79, -3.16, 31.21], [-2.23, -4.54, 31.93], [-5.8, -7.6, 48.73], [-3.33, -5.86, 48.17], [-0.64, -7.33, 48.26], [-8.58, -5.91, 48.22], [-5.12, -5.75, 48.4], [-2.45, -7.46, 48.34], [-10.34, -5.8, 48.6], [-7.75, -7.51, 48.34], [-0.49, -10.47, 47.14], [-8.5, -8.56, 46.99], [-5.82, -10.54, 47.04], [-3.19, -8.6, 47.0], [-10.46, -8.46, 47.0], [-7.87, -10.49, 47.0], [-5.11, -8.74, 47.13], [-2.63, -10.48, 46.97], [-5.84, -7.58, 45.52], [-3.27, -5.59, 45.38], [-0.53, -7.52, 45.41], [-8.5, -5.65, 45.39], [-5.22, -5.54, 45.41], [-2.59, -7.54, 45.41], [-10.44, -5.73, 45.48], [-7.97, -7.56, 45.4], [-0.54, -10.48, 43.88], [-8.58, -8.51, 43.88], [-5.86, -10.46, 43.88], [-3.21, -8.55, 43.88], [-10.53, -8.44, 43.88], [-7.9, -10.46, 43.88], [-5.14, -8.68, 43.88], [-2.68, -10.47, 43.88], [-5.85, -7.55, 42.32], [-3.27, -5.58, 42.32], [-0.55, -7.53, 42.32], [-8.51, -5.62, 42.32], [-5.22, -5.51, 42.32], [-2.6, -7.52, 42.32], [-10.44, -5.75, 42.32], [-7.98, -7.54, 42.32], [-0.54, -10.48, 40.76], [-8.58, -8.51, 40.76], [-5.86, -10.46, 40.76], [-3.21, -8.55, 40.76], [-10.53, -8.44, 40.76], [-7.9, -10.46, 40.76], [-5.14, -8.68, 40.76], [-2.68, -10.47, 40.76], [-5.85, -7.55, 39.2], [-3.27, -5.58, 39.2], [-0.55, -7.53, 39.2], [-8.51, -5.62, 39.2], [-5.22, -5.51, 39.2], [-2.6, -7.52, 39.2], [-10.44, -5.75, 39.2], [-7.98, -7.54, 39.2], [-0.54, -10.48, 37.64], [-8.58, -8.51, 37.64], [-5.86, -10.46, 37.64], [-3.21, -8.55, 37.64], [-10.53, -8.44, 37.64], [-7.9, -10.46, 37.64], [-5.14, -8.68, 37.64], [-2.68, -10.47, 37.65], [-5.83, -7.56, 36.08], [-3.28, -5.58, 36.14], [-0.57, -7.51, 36.15], [-8.52, -5.62, 36.13], [-5.22, -5.52, 36.1], [-2.61, -7.52, 36.13], [-10.46, -5.72, 36.06], [-7.95, -7.54, 36.14], [-0.45, -10.48, 34.3], [-8.58, -8.51, 34.65], [-5.82, -10.5, 34.54], [-3.19, -8.59, 34.61], [-10.51, -8.48, 34.71], [-7.9, -10.49, 34.47], [-5.12, -8.73, 34.54], [-2.62, -10.5, 34.46], [-5.85, -7.58, 32.95], [-3.17, -5.61, 33.11], [-0.55, -7.65, 33.13], [-8.44, -5.66, 33.08], [-5.09, -5.6, 33.03], [-2.55, -7.51, 33.11], [-10.34, -5.94, 32.95], [-7.94, -7.54, 33.13], [-0.43, -10.65, 31.14], [-8.75, -8.59, 31.84], [-5.91, -10.3, 31.69], [-3.31, -8.55, 31.74], [-10.52, -8.96, 31.99], [-7.76, -10.23, 31.42], [-5.13, -8.73, 31.51], [-2.52, -10.25, 31.37]], "largest_force_eV_per_A": 0.044}, "notes_on_the_results": {"warnings": ["In the slab of ScAl₃N₄, the elements' potentials have shifted from the bulk's by amounts that differ by 0.48 eV, and their mean places its edges."]}, "run_times": ["structure search with the learned potential PET-MAD and D3 (352 atoms): 974 s on 16 vCPUs (AMD EPYC).", "r²SCAN+rVV10 potentials and edges of a bulk crystal in our DFT code, 2 runs (8 atoms): 4 to 7 s each on 16 vCPUs (AMD EPYC).", "HSE06 band edges of a bulk crystal in our DFT code, 2 runs (8 atoms): 8 to 11 s each on 16 vCPUs (AMD EPYC).", "r²SCAN+rVV10 relaxation of a slab in our DFT code, 5 runs (160 to 352 atoms): 134 to 2,137 s each on 16 vCPUs (AMD EPYC).", "r²SCAN+rVV10 single point of a slab in our DFT code, 5 runs (160 to 352 atoms): 35 to 793 s each on 16 vCPUs (AMD EPYC)."]}